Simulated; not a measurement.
{"formula": "Tl2SrBe2F8", "space_group": "C2", "property": "effective masses", "method": {"name": "r²SCAN+rVV10 without spin–orbit coupling or phonons, as the bare bands' conductivity masses, averaged over each edge's carriers at 300 K", "program": "The DFT code and BoltzTraP2 26.3.1"}, "notes": ["A carrier's mass is the harmonic mean over directions.", "The distance to the next band is the least at one k-point, among the states within 0.1 eV of the edge.", "Spin–orbit coupling on its heavy atoms can change the masses markedly.", "Values are capped at 50 mₑ. A heavier mass is only rough, and the interpolation's noise can make it far too light.", "Coordinates of k are in the reciprocal axes of the conventional cell.", "The remaining notes are on the crystal's structure and ground state.", "Without spin–orbit coupling, the gap in r²SCAN+rVV10 of a halide of Tl or Pb is typically about 10% too narrow.", "With spin–orbit coupling a gap in r²SCAN+rVV10 is usually too narrow, so it needn't be nearer the real one than the gap without."], "caution": "Some of these results are doubtful; see the notes after them.", "structure": {"cell": {"a": 9.433, "b": 5.433, "c": 7.853, "beta": 113.12}, "sites": [["Tl", "4c", 0.2051, 0, 0.615], ["Sr", "2a", 0, 0.0402, 0], ["Be", "4c", 0.1041, 0.4926, 0.8141], ["F", "4c", 0.0042, 0.2722, 0.2788], ["F", "4c", 0.0124, 0.7351, 0.7695], ["F", "4c", 0.1699, 0.4359, 0.0247], ["F", "4c", 0.2377, 0.4965, 0.7471]], "relaxed_in": "r²SCAN+rVV10", "starting_structure": "a guess, made by putting other elements into another crystal's structure, and relaxing or resizing it with learned potentials"}, "values": {"electron_mass_mₑ": 1.0, "electron_masses_by_direction_mₑ": {"along a": 0.68, "along b": 0.7, "normal to the ab plane": "over 50"}, "electron_density_of_states_mass_mₑ": 3.6, "effective_density_of_conduction_states_at_300_K_per_cm3": 1.7e+20, "conduction_bottom_at": "near k = (0, 0.68, 0)", "distance_to_the_next_conduction_band_eV": 0.95, "hole_mass_mₑ": 4.3, "hole_masses_by_direction_mₑ": {"along a": 2.9, "along b": 3.8, "normal to the ab plane": 10}, "hole_density_of_states_mass_mₑ": 11, "effective_density_of_valence_states_at_300_K_per_cm3": 8.6e+20, "valence_top_at": "near k = (0.67, 0, 0.07)", "distance_to_the_next_valence_band_eV": 0.21}, "ground_state": {"method": "r²SCAN+rVV10", "program": "dft", "energy_above_hull_meV_per_atom": 0, "magnetic_order": "none"}, "notes_on_the_results": {"notes": ["Electrons, whose edge lies at a point near k = (0, 0.68, 0): 0.68 mₑ along a, 0.70 along b and 180 normal to the ab plane, with a harmonic mean of 1.04. Their density-of-states mass, with all bands and valleys, is 3.61 mₑ. At the edge's own wavevector, the next band lies 1.32 eV higher. Among the states within 0.1 eV of the edge, that vertical distance falls to about 0.95 eV."], "on_the_method": {"known_error": "We have no test on bands as narrow as its holes', whose masses depend strongly on the functional, and whose real carriers often hop as small polarons."}}, "run_times": {"this_property": ["r²SCAN+rVV10 single point with band energies, 5 runs (13 atoms, 60 k-points): from 10 s (bands at 253 k-points) to 21 s (bands at 320 k-points) on 16 vCPUs, summing to 74 s.", "r²SCAN+rVV10 single point with band energies (13 atoms, 60 k-points, bands at 1 k-point): 10 s on 4 vCPUs (AMD EPYC).", "BoltzTraP2, band interpolation and Boltzmann transport (13 atoms, 3 bands, 590 irreducible k-points): 7 s on 4 vCPUs (AMD EPYC).", "Together these used 21 vCPU-minutes."]}}